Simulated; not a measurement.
{"property": "segregation of a dopant, solute or vacancy to a planar fault", "host": "AlN", "host_structure": "wurtzite", "fault": "inversion domain boundary of the type IDB* on (1 0 -1 0)", "guest": "Zn on a site of Al, at a charge of −1", "series": ["Guests on sites of Al at the inversion domain boundary of the type IDB* on (1 0 -1 0) in wurtzite AlN"], "definition": "A segregation energy is that of the cell with the guest at a site, less that with it at the reference, 9.0 Å from the fault's middle. A negative one means that the fault binds the guest. The two elements change places across the boundary, and one side is shifted by c/2, so that as built no like atoms bond. The cell has a uniform background of opposite charge, and no free carriers. The record is for this charge alone, which needn't be the stable one.", "method": "r²SCAN, with plane waves and PAW, in a fixed periodic cell of 336 sites, in which the faults lie 19 Å apart and the guest 9.3 Å from its images. The learned potential PET-MAD, which knows no charge, relaxed 24 starts, with the guest or its neighbours pushed off each site. r²SCAN relaxed every atom, from each ideal site, shaken and without symmetry. The plane waves faded out smoothly about a cutoff of 510 eV, with Gaussian smearing of 0.01 eV, and energies are taken to zero width. The k-mesh was 2×2×1, shifted off Γ. The DFT code's search for lower electronic states ran on each final structure, and included magnetic ones. HSE06 and PBEsol repeated the main sites as single points on r²SCAN's structures, at 480 and 480 eV. The structures were scaled by 1.002 for PBEsol, which brings the pure host to that functional's own volume. There is no spin–orbit coupling, and no vibration or temperature. Neighbours are listed out to 2.30 Å, or to 1.22 times the nearest one's distance if that is more.", "known_errors": "No segregation energy has been checked against a measurement. Wider or longer cells moved ten guests' energies by 0.003 eV (3%) on average, and at most by 0.019. A search with about three times the starts, and harder shakes, changed one of 32 cases drawn at random by over 0.01 eV: an interstitial H, by 0.08. None of those guests had a lone pair.", "segregation_energy_on_the_site_nearest_the_fault's_middle_eV": {"r2SCAN": -0.045, "HSE06": -0.048, "PBEsol": -0.049}, "agreement": "The methods agree on the sign. They span 0.004, or 8% of their mean size.", "sites": [{"height_ang": -0.94, "segregation_energy_eV": {"r2SCAN": -0.045, "HSE06": -0.048, "PBEsol": -0.049}, "r2SCAN": {"without_the_guest": {"neighbours_ang": "2 N at 1.874, 1 N at 1.883, 1 N at 1.921", "bader_charge_e": 2.5}, "neighbours_ang": "2 N at 1.979, 1 N at 2.016, 1 N at 2.121", "move_off_the_site_ang": 0.03, "bader_charge_e": 1.09, "gap_on_a_mesh_that_misses_the_band_edges_eV": 4.22}}, {"height_ang": -1.8, "segregation_energy_eV": {"r2SCAN": 0.183, "HSE06": 0.176, "PBEsol": 0.17}, "r2SCAN": {"without_the_guest": {"neighbours_ang": "2 N at 1.871, 1 N at 1.890, 1 N at 1.896", "bader_charge_e": 2.51}, "neighbours_ang": "2 N at 1.989, 1 N at 2.013, 1 N at 2.030", "move_off_the_site_ang": 0.02, "bader_charge_e": 1.11, "gap_on_a_mesh_that_misses_the_band_edges_eV": 4.25}}, {"height_ang": -3.61, "segregation_energy_eV": {"r2SCAN": -0.031}, "r2SCAN": {"without_the_guest": {"neighbours_ang": "2 N at 1.887, 2 N at 1.895", "bader_charge_e": 2.5}, "neighbours_ang": "2 N at 2.010, 1 N at 2.023, 1 N at 2.031", "move_off_the_site_ang": 0.01, "bader_charge_e": 1.1, "gap_on_a_mesh_that_misses_the_band_edges_eV": 4.35}}, {"height_ang": -4.5, "segregation_energy_eV": {"r2SCAN": 0.018}, "r2SCAN": {"without_the_guest": {"neighbours_ang": "3 N at 1.888, 1 N at 1.901", "bader_charge_e": 2.5}, "neighbours_ang": "2 N at 2.010, 1 N at 2.022, 1 N at 2.027", "move_off_the_site_ang": 0.01, "bader_charge_e": 1.1, "gap_on_a_mesh_that_misses_the_band_edges_eV": 4.34}}, {"height_ang": -7.19, "segregation_energy_eV": {"r2SCAN": 0.003}, "r2SCAN": {"without_the_guest": {"neighbours_ang": "3 N at 1.888, 1 N at 1.900", "bader_charge_e": 2.5}, "neighbours_ang": "2 N at 2.012, 1 N at 2.020, 1 N at 2.026", "move_off_the_site_ang": 0.01, "bader_charge_e": 1.1, "gap_on_a_mesh_that_misses_the_band_edges_eV": 4.37}}, {"height_ang": 8.98, "role": "the reference", "stands_at_eV": 0.0, "r2SCAN": {"without_the_guest": {"neighbours_ang": "3 N at 1.888, 1 N at 1.900", "bader_charge_e": 2.5}, "neighbours_ang": "2 N at 2.012, 1 N at 2.020, 1 N at 2.026", "move_off_the_site_ang": 0.01, "bader_charge_e": 1.1, "gap_on_a_mesh_that_misses_the_band_edges_eV": 4.38}}], "clean_fault_r2SCAN": {"energy_mJ_per_m2": 245, "expansion_along_the_normal_ang": 0.029, "volume_for_each_site_ang3": 10.42}, "perfect_crystal_r2SCAN": {"space_group": "P6_3mc (186)", "unstrained_cell_to_which_the_indices_refer": {"a_ang": 3.107, "b_ang": 3.107, "c_ang": 4.979, "alpha": 90.0, "beta": 90.0, "gamma": 120.0}, "bulk_modulus_at_fixed_shape_and_sites_GPa": 211, "unstrained_gap_eV": 4.91}, "structures_r2SCAN": {"about": "The atoms are those nearest the guest, in Å from it, with z along the fault's normal.", "cell_ang": [[9.321, 0.0, 0.0], [0.0, 9.958, 0.0], [0.0, 0.0, 37.73]], "at_a_height_of_-0.94_ang": ["Zn 0.000 0.000 0.000", "N -1.650 0.594 -0.917", "N 1.650 0.594 -0.917", "N 0.000 0.031 2.016", "N 0.000 -2.120 0.065", "Al 0.000 -1.842 1.893", "Al -1.557 2.443 -0.850", "Al 1.556 2.444 -0.850", "N 0.000 3.054 0.002", "Al -1.560 -0.040 -2.644", "Al 1.560 -0.040 -2.644", "Al -1.547 -2.541 -0.830", "Al 1.547 -2.541 -0.831", "Al 3.102 -0.030 0.009", "Al -3.102 -0.030 0.009", "Al 1.551 0.640 2.768", "Al -1.551 0.640 2.768"], "at_the_reference": ["Zn 0.000 0.000 0.000", "N 1.647 -0.647 0.957", "N -1.647 -0.647 0.958", "N 0.000 -0.646 -1.914", "N 0.000 2.026 0.001", "Al 0.000 2.481 -1.786", "Al 1.549 2.481 0.894", "Al -1.549 2.481 0.894", "Al 0.000 -2.500 -1.793", "Al 1.555 -2.500 0.897", "Al -1.555 -2.500 0.897", "Al 3.099 -0.022 0.011", "Al -3.099 -0.022 0.011", "Al 1.545 -0.019 -2.689", "Al -1.545 -0.019 -2.689", "Al 1.560 -0.021 2.684", "Al -1.560 -0.021 2.684", "N 0.000 -3.109 0.000"]}, "run_times": ["r²SCAN relaxation of the perfect crystal, in the DFT code (4 atoms): 10 s on 8 vCPUs (AMD EPYC).", "a search of a boundary's structures on the learned potential PET-MAD (56 atoms): 50 s on 16 vCPUs (AMD EPYC).", "r²SCAN relaxation of a fault, with single points of it and of the perfect crystal, in the DFT code (56 atoms): 285 s on 16 vCPUs (AMD EPYC).", "a search of a guest's sites and forms on the learned potential PET-MAD (336 atoms): 196 s on 16 vCPUs (AMD EPYC).", "r²SCAN runs of the wide cell without a guest, in the DFT code, 2 runs (336 atoms): 28 to 100 s each on 16 vCPUs (AMD EPYC, Intel Xeon).", "r²SCAN relaxation and single point of a guest at one site, in the DFT code, 6 runs (336 atoms): 333 to 830 s each on 16 vCPUs (Intel Xeon).", "HSE06 single points on r²SCAN's structures, in the DFT code (336 atoms): 88 s on one H100.", "PBEsol search for the perfect crystal's volume, in the DFT code (4 atoms): 4 s on 8 vCPUs (AMD EPYC).", "PBEsol single points on r²SCAN's structures, in the DFT code, 3 runs (336 atoms): 181 to 295 s each on 16 vCPUs (AMD EPYC, Intel Xeon)."]}